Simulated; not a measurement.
{"property": "how strain changes a point defect's energies", "host": "zinc-blende InP", "formula": "InP", "defect": "P on a site of In paired with Sn on a site of In", "symbol": "P_In–Sn_In", "method": "Plane-wave PAW DFT, in a supercell of 256 sites with one k-point away from Γ, Gaussian smearing of 0.01 eV and no symmetry, at 0 K and without vibrations, dispersion or spin–orbit coupling. Each charge starts from its own lowest site, structure and spin, which a search of many sites, rebonded shapes and random moves had found in r²SCAN and HSE06, without strain and with an older build. Other low shapes or spins were tried again here, and any that came lower was taken. HSE06 relaxed the atoms to 0.005 eV/Å without strain, and to 0.01 at each strain of the series. DD-r²SCAN and r²SCAN each moved the atoms again, without strain. Each method has its own lattice and elastic constants, and its cutoff's middle is 390 eV in HSE06, 450 eV in DD-r²SCAN and 450 eV in r²SCAN. DD-r²SCAN is a dielectric-dependent global hybrid on r²SCAN, whose 10.3% of exact exchange is the inverse of r²SCAN's optical permittivity. Each relaxed cell was searched for lower electronic states, with an open shell's net spin held. A strained one starts from the unstrained structure and magnetic order, so another form may come lower under strain. Dipoles come from the stress less the perfect supercell's, averaged over the defect's own symmetry. Charged formation energies have Kumagai and Oba's correction, with r²SCAN's static permittivity and its slope in the strain. Their dipoles take the band edge's own slope, in place of the program's estimated offset.", "known_error": "Against measurements, and as a share of their mean size, HSE06 missed the volumes of 12 dopants in Si, Ge, GaAs and diamond by 20% on average, the pressure shifts of 16 levels in Si, Ge, GaAs and InP by 19%, and the traceless dipoles of 6 defects in Si and diamond by 26%, with every clear sign right. Most of those levels' shifts are largely the band's own. No other host was checked, and so no oxide or nitride.", "definitions": "Strain and stress are positive in tension. The conventional cell's a lies along x and its b in the plane of x and y, and tensors are listed as xx, yy, zz, yz, xz and xy. The elastic dipole is minus the formation energy's slope in the strain, with the atoms' chemical potentials fixed. The relaxation volume is that energy's slope in the pressure, where 1 Å³ is 6.24 meV/GPa. It's the crystal's change of volume at a fixed number of sites. An atom's listed neighbours are only its nearest, and may leave out bonds that are over about a tenth longer. A charged defect's values depend on where its electrons go, and have the Fermi level tied to the valence band's top unless they name the conduction band. Where a strain splits either edge, dipoles and slopes take its mean, while the series takes the highest valence state and the lowest conduction one. Under biaxial strain the crystal is a film on the named plane with a free face, and under uniaxial stress a bar along the named direction with free sides, both by linear elasticity. Slopes are for the printed orientation under each equivalent plane or direction. The series takes at each sign the one that lowers the energy most, as if the defect could turn. Each charge is oriented and turned by itself, so the difference of two charges' printed slopes needn't be a level's.", "notes": ["At the charge +3: In the search this pair lay above its separated parts at every Fermi level, so it isn't bound, and would last only while they can't move.", "At the charge +2: In the search this pair lay above its separated parts at every Fermi level, so it isn't bound, and would last only while they can't move.", "In HSE06 the correction for the charge's images gives +3 Å³ of the relaxation volume of the charge +3, which is less sure for that."], "host_crystal": {"space_group": "F-43m", "a_b_c_Å": {"HSE06": [5.902, 5.902, 5.902], "DD-r²SCAN": [5.892, 5.892, 5.892], "r²SCAN": [5.907, 5.907, 5.907]}, "volume_per_atom_Å3": {"HSE06": 25.7, "DD-r²SCAN": 25.57, "r²SCAN": 25.76}, "bulk_modulus_GPa": {"HSE06": 69, "DD-r²SCAN": 71, "r²SCAN": 68}, "elastic_constants_in_HSE06_GPa": {"C11": 100, "C12": 54, "C44": 47}, "band_gap_eV": {"HSE06": 1.36, "DD-r²SCAN": 1.53, "r²SCAN": 1.03}, "gap_under_pressure_meV_per_GPa": {"HSE06": 88.5, "DD-r²SCAN": 87.7, "r²SCAN": 85.5}, "dipole_to_add_per_unit_charge_for_the_conduction_band_in_HSE06_eV": [6.1, 6.1, 6.1, 0.0, 0.0, 0.0]}, "states": [{"charge": 3, "net_spin_μB": 0, "structure_in_HSE06": {"point_group_within_0.04_Å": "m", "in_words": "One Sn has 4 P at 2.51 to 2.64 Å, and lies on a site of In, which in the perfect crystal has 4 neighbours at a mean 2.56 Å. One P has 4 P at 2.25 to 2.29 Å, and lies on a site of In, which in the perfect crystal has 4 neighbours at a mean 2.56 Å. The host's other largest moves are P by 0.33 Å.", "nearest_atoms_Å": ["P -0.02 1.46 1.46", "Sn 0.02 -1.46 -1.46", "P 1.26 2.77 0.16", "P 1.26 0.16 2.77", "P -1.34 2.74 2.74", "P -1.36 0.14 0.14", "P 1.42 -2.97 -0.02", "P 1.42 -0.02 -2.97", "P -1.50 -2.90 -2.90"]}, "Bader_charges_and_volumes_in_HSE06": "Sn +1.07 e and 23.0 Å³; P +0.02 e and 18.8 Å³; the perfect host's In +0.99 e and 21.4 Å³; the perfect host's P -0.99 e and 30.0 Å³", "elastic_dipole_eV": {"HSE06": [-3.4, -3.9, -3.9, -0.2, 0.0, 0.0], "DD-r²SCAN": [-3.4, -3.9, -3.9, -0.2, 0.0, 0.0], "r²SCAN": [-3.0, -3.4, -3.4, -0.1, 0.0, 0.0]}, "relaxation_volume_Å3": {"HSE06": -8.7, "DD-r²SCAN": -8.4, "r²SCAN": -7.7}, "relaxation_volume_with_the_Fermi_level_at_the_conduction_band_Å3": {"HSE06": 33.9, "DD-r²SCAN": 33.7, "r²SCAN": 33.4}, "slopes_of_the_formation_energy": {"meV_per_%_of_biaxial_strain": {"(0 0 1), (0 1 0)": {"HSE06": 31, "DD-r²SCAN": 30, "r²SCAN": 26}, "(1 0 0)": {"HSE06": 43, "DD-r²SCAN": 41, "r²SCAN": 36}}, "meV_per_%_of_strain_under_uniaxial_stress": {"[1 1 0], [1 -1 0], [1 0 -1], [1 0 1]": {"HSE06": 15, "DD-r²SCAN": 15, "r²SCAN": 13}, "[0 1 1]": {"HSE06": 23, "DD-r²SCAN": 22, "r²SCAN": 19}, "[0 1 -1]": {"HSE06": 19, "DD-r²SCAN": 19, "r²SCAN": 17}}}}, {"charge": 2, "net_spin_μB": 1, "structure_in_HSE06": {"point_group_within_0.04_Å": "m", "in_words": "One Sn has 4 P at 2.52 to 2.53 Å, and lies on a site of In, which in the perfect crystal has 4 neighbours at a mean 2.56 Å. One P has 3 P at 2.25 Å, and lies 0.15 Å from a site of In, which in the perfect crystal has 4 neighbours at a mean 2.56 Å. The largest moments, in μB, are 0.32 on P and 0.21 on P.", "nearest_atoms_Å": ["P 0.06 1.54 1.54", "Sn -0.06 -1.54 -1.54", "P 1.34 2.82 0.21", "P 1.34 0.21 2.82", "P -1.26 2.83 2.83", "P -1.45 -0.05 -0.05", "P -1.50 -3.01 -3.01", "P 1.42 -2.97 -0.06", "P 1.42 -0.06 -2.97"]}, "Bader_charges_and_volumes_in_HSE06": "Sn +1.07 e and 22.5 Å³; P +0.06 e and 20.5 Å³", "elastic_dipole_eV": {"HSE06": [-4.0, -2.9, -2.9, 3.7, 2.8, 2.8], "DD-r²SCAN": [-3.9, -2.8, -2.8, 3.8, 2.9, 2.9], "r²SCAN": [-3.6, -2.5, -2.5, 3.6, 2.7, 2.7]}, "relaxation_volume_Å3": {"HSE06": -7.6, "DD-r²SCAN": -7.1, "r²SCAN": -6.6}, "relaxation_volume_with_the_Fermi_level_at_the_conduction_band_Å3": {"HSE06": 20.8, "DD-r²SCAN": 21.0, "r²SCAN": 20.8}, "slopes_of_the_formation_energy": {"meV_per_%_of_biaxial_strain": {"(0 0 1), (0 1 0)": {"HSE06": 38, "DD-r²SCAN": 36, "r²SCAN": 33}, "(1 0 0)": {"HSE06": 16, "DD-r²SCAN": 13, "r²SCAN": 10}}, "meV_per_%_of_strain_under_uniaxial_stress": {"[1 1 0], [1 0 1]": {"HSE06": -10, "DD-r²SCAN": -11, "r²SCAN": -11}, "[1 -1 0], [1 0 -1]": {"HSE06": 47, "DD-r²SCAN": 47, "r²SCAN": 44}, "[0 1 1]": {"HSE06": -30, "DD-r²SCAN": -32, "r²SCAN": -32}, "[0 1 -1]": {"HSE06": 46, "DD-r²SCAN": 45, "r²SCAN": 42}}}}, {"charge": 1, "net_spin_μB": 0, "structure_in_HSE06": {"point_group_within_0.04_Å": "m", "in_words": "One Sn has 4 P at 2.49 to 2.55 Å, and lies on a site of In, which in the perfect crystal has 4 neighbours at a mean 2.56 Å. One P lies between the sites, with 3 P at 2.25 Å. A site of In, which in the perfect crystal has 4 neighbours at a mean 2.56 Å, is empty, with 4 P at 2.37 Å from its middle.", "nearest_atoms_Å": ["Sn 0.33 2.21 -2.21", "P -0.54 -1.49 1.49", "P 1.52 -2.12 2.12", "P -1.17 0.58 2.13", "P -1.17 -2.13 -0.58", "P 1.54 0.67 -0.67", "P 1.70 3.72 -3.72", "P -1.21 0.80 -3.69", "P -1.21 3.69 -0.80"]}, "Bader_charges_and_volumes_in_HSE06": "Sn +1.06 e and 22.4 Å³; P -0.02 e and 20.2 Å³", "elastic_dipole_eV": {"HSE06": [-4.9, -4.1, -4.1, -3.7, -3.1, 3.1], "DD-r²SCAN": [-4.8, -4.0, -4.0, -3.7, -3.1, 3.1], "r²SCAN": [-4.5, -3.7, -3.7, -3.5, -3.0, 3.0]}, "relaxation_volume_Å3": {"HSE06": -10.2, "DD-r²SCAN": -9.7, "r²SCAN": -9.4}, "relaxation_volume_with_the_Fermi_level_at_the_conduction_band_Å3": {"HSE06": 4.0, "DD-r²SCAN": 4.3, "r²SCAN": 4.3}, "slopes_of_the_formation_energy": {"meV_per_%_of_biaxial_strain": {"(0 0 1), (0 1 0)": {"HSE06": 46, "DD-r²SCAN": 45, "r²SCAN": 42}, "(1 0 0)": {"HSE06": 30, "DD-r²SCAN": 28, "r²SCAN": 26}}, "meV_per_%_of_strain_under_uniaxial_stress": {"[1 1 0], [1 0 -1]": {"HSE06": -8, "DD-r²SCAN": -9, "r²SCAN": -9}, "[1 -1 0], [1 0 1]": {"HSE06": 54, "DD-r²SCAN": 53, "r²SCAN": 51}, "[0 1 1]": {"HSE06": 52, "DD-r²SCAN": 51, "r²SCAN": 48}, "[0 1 -1]": {"HSE06": -22, "DD-r²SCAN": -23, "r²SCAN": -23}}}}], "levels": [{"transition": "(+3/+2)", "above_the_valence_band_eV": {"HSE06": 0.53, "DD-r²SCAN": 0.5, "r²SCAN": 0.25}, "growth_of_its_distance_from_the_valence_band_meV_per_GPa": {"HSE06": 7, "DD-r²SCAN": 8, "r²SCAN": 7}, "growth_of_its_distance_from_the_conduction_band_meV_per_GPa": {"HSE06": 82, "DD-r²SCAN": 80, "r²SCAN": 79}}, {"transition": "(+2/+1)", "above_the_valence_band_eV": {"HSE06": 0.66, "DD-r²SCAN": 0.68, "r²SCAN": 0.44}, "growth_of_its_distance_from_the_valence_band_meV_per_GPa": {"HSE06": -16, "DD-r²SCAN": -16, "r²SCAN": -17}, "growth_of_its_distance_from_the_conduction_band_meV_per_GPa": {"HSE06": 105, "DD-r²SCAN": 104, "r²SCAN": 103}}], "agreement_of_the_methods": "Each of the defect's volumes and slopes has 3 methods. Of the 27 that aren't close to zero, they agree on every sign, and their range is a median 10% of the largest size. They agree on the order of the charges' volumes.", "series_in_HSE06": {"hydrostatic_pressure": {"volume_change_%": [-1.5, 0.0, 1.5], "pressure_GPa": [1.08, 0.0, -1.0], "band_gap_eV": [1.456, 1.364, 1.272], "charge_+3": {"change_in_formation_energy_meV": [-57, 0, 53], "the_same_at_the_conduction_band_meV": [218, 0, -224], "mean_distance_from_Sn_to_its_4_nearest_P_Å": [2.542, 2.554, 2.566], "mean_distance_from_P_to_its_4_nearest_P_Å": [2.247, 2.257, 2.268]}, "charge_+2": {"change_in_formation_energy_meV": [-51, 0, 46], "the_same_at_the_conduction_band_meV": [132, 0, -139], "mean_distance_from_Sn_to_its_4_nearest_P_Å": [2.518, 2.529, 2.539], "mean_distance_from_P_to_its_3_nearest_P_Å": [2.241, 2.252, 2.262]}, "charge_+1": {"change_in_formation_energy_meV": [-70, 0, 61], "the_same_at_the_conduction_band_meV": [22, 0, -31], "mean_distance_from_Sn_to_its_4_nearest_P_Å": [2.521, 2.531, 2.542], "mean_distance_from_P_to_its_3_nearest_P_Å": [2.242, 2.251, 2.261]}, "(+3/+2)_above_the_valence_band_eV": [0.536, 0.53, 0.523], "(+2/+1)_above_the_valence_band_eV": [0.645, 0.664, 0.679]}, "biaxial_strain_on_(0 0 1)_unless_another_is_named": {"strain_%": [-2.0, -1.0, 0.0, 1.0, 2.0], "stress_GPa": [-2.05, -0.99, 0.0, 0.94, 1.82], "volume_change_per_unit_strain": 0.93, "band_gap_eV": [1.398, 1.384, 1.364, 1.24, 1.119], "rise_of_the_valence_top_beyond_its_mean_slope_meV": [75, 36, 0, 66, 127], "what_spin–orbit_coupling_would_add_to_that_rise_meV": [-3, -2, 0, -21, -28], "charge_+3": {"plane": ["(1 0 0)", "(1 0 0)", null, "(0 0 1)", "(0 0 1)"], "change_in_formation_energy_meV": [129, 63, 0, 225, 430], "the_same_at_the_conduction_band_meV": [230, 122, 0, -148, -306], "mean_distance_from_Sn_to_its_4_nearest_P_Å": [2.536, 2.544, 2.554, 2.56, 2.567], "mean_distance_from_P_to_its_4_nearest_P_Å": [2.243, 2.25, 2.257, 2.263, 2.269]}, "charge_+2": {"plane": ["(0 0 1)", "(0 0 1)", null, "(1 0 0)", "(1 0 0)"], "change_in_formation_energy_meV": [52, 28, 0, 142, 267], "the_same_at_the_conduction_band_meV": [119, 68, 0, -107, -224], "mean_distance_from_Sn_to_its_4_nearest_P_Å": [2.516, 2.522, 2.529, 2.535, 2.542], "mean_distance_from_P_to_its_3_nearest_P_Å": [2.239, 2.245, 2.252, 2.258, 2.264]}, "charge_+1": {"plane": ["(0 0 1)", "(0 0 1)", null, "(1 0 0)", "(1 0 0)"], "change_in_formation_energy_meV": [-32, -14, 0, 92, 173], "the_same_at_the_conduction_band_meV": [2, 6, 0, -32, -72], "mean_distance_from_Sn_to_its_4_nearest_P_Å": [2.517, 2.524, 2.531, 2.536, 2.541], "mean_distance_from_P_to_its_3_nearest_P_Å": [2.239, 2.246, 2.251, 2.257, 2.263]}, "(+3/+2)_above_the_valence_band_eV": [0.453, 0.496, 0.53, 0.447, 0.368], "(+2/+1)_above_the_valence_band_eV": [0.58, 0.622, 0.664, 0.614, 0.57]}, "uniaxial_stress_along_[1 1 0]_unless_another_is_named": {"strain_%": [-1.0, 0.0, 1.0], "stress_GPa": [-0.97, 0.0, 0.94], "volume_change_per_unit_strain": 0.46, "band_gap_eV": [1.339, 1.364, 1.302], "rise_of_the_valence_top_beyond_its_mean_slope_meV": [51, 0, 32], "what_spin–orbit_coupling_would_add_to_that_rise_meV": [-18, 0, -8], "charge_+3": {"direction": ["[0 1 1]", null, "[1 1 0]"], "change_in_formation_energy_meV": [131, 0, 111], "the_same_at_the_conduction_band_meV": [55, 0, -77], "mean_distance_from_Sn_to_its_4_nearest_P_Å": [2.548, 2.554, 2.557], "mean_distance_from_P_to_its_4_nearest_P_Å": [2.253, 2.257, 2.26]}, "charge_+2": {"direction": ["[1 -1 0]", null, "[0 1 1]"], "change_in_formation_energy_meV": [55, 0, 30], "the_same_at_the_conduction_band_meV": [4, 0, -94], "mean_distance_from_Sn_to_its_4_nearest_P_Å": [2.525, 2.529, 2.531], "mean_distance_from_P_to_its_3_nearest_P_Å": [2.246, 2.252, 2.253]}, "charge_+1": {"direction": ["[1 -1 0]", null, "[0 1 -1]"], "change_in_formation_energy_meV": [-4, 0, 7], "the_same_at_the_conduction_band_meV": [-29, 0, -55], "mean_distance_from_Sn_to_its_4_nearest_P_Å": [2.528, 2.531, 2.533], "mean_distance_from_P_to_its_3_nearest_P_Å": [2.246, 2.251, 2.252]}, "(+3/+2)_above_the_valence_band_eV": [0.454, 0.53, 0.45], "(+2/+1)_above_the_valence_band_eV": [0.605, 0.664, 0.64]}}, "run_times": ["HSE06 relaxation and search for lower states of the perfect supercell, in the DFT code (256 atoms): 72 s on one H200.", "HSE06 relaxation and search for lower states, in the DFT code, 3 runs (256 atoms): 71 to 90 s each on one H100.", "HSE06 relaxations and searches for lower states under strain of the perfect supercell, in the DFT code, 7 runs (256 atoms): 112 to 225 s each on one H200.", "HSE06 relaxations and searches for lower states under strain, in the DFT code, 3 runs (256 atoms): 525 to 570 s each on one H100.", "r²SCAN relaxation and search for lower states of the perfect supercell, in the DFT code (256 atoms): 167 s on 32 vCPUs (AMD EPYC).", "r²SCAN relaxation, in the DFT code, 2 runs (256 atoms): 306 to 1,344 s each on 32 vCPUs (AMD EPYC 9755).", "DD-r²SCAN relaxation and search for lower states of the perfect supercell, in the DFT code (256 atoms): 83 s on one H200.", "DD-r²SCAN relaxation and search for lower states, in the DFT code, 3 runs (256 atoms): 94 to 118 s each on one H100.", "r²SCAN relaxation and search for lower states, in the DFT code, 3 runs (256 atoms): 339 to 634 s each on 32 vCPUs (AMD EPYC 9755)."]}